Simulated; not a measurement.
{"series": "Pairs of C on a site of O with a defect on a site of O in monoclinic ZrO2, at the charge -1", "what_changes": "the partner", "about": "These values are gathered from the members' own records, and the series may have further members that aren't given here. A pair of members is compared in the methods that have both. The methods disagree on it if two put it in opposite orders, each by more than any stated margin, and it's otherwise too close to tell if one is within that margin. Signs are counted likewise. A percentage is null where the mean size is within the margin. Agreement between methods doesn't show that they're right.", "quantities": [{"quantity": "the relaxation volume with the Fermi level tied to the valence band's edge, in Å³", "methods_and_checks": ["Plane-wave PAW DFT, from supercells' stresses, with each method on its own lattice. Against measurements, and as a share of their mean size, HSE06 missed the volumes of 12 dopants in Si, Ge, GaAs and diamond by 20% on average, the pressure shifts of 16 levels in Si, Ge, GaAs and InP by 19%, and the traceless dipoles of 6 defects in Si and diamond by 26%, with every clear sign right. Most of those levels' shifts are largely the band's own. No other host was checked, and so no oxide or nitride."], "members": [{"member": "Cl on a site of O", "HSE06": 18.2, "DD-r²SCAN": 25.3, "r²SCAN": 25.2}, {"member": "F on a site of O", "HSE06": 6.4, "DD-r²SCAN": 9.0, "r²SCAN": 8.9}, {"member": "a vacancy of O", "HSE06": 4.4, "DD-r²SCAN": 7.2, "r²SCAN": 7.2}], "agreement": {"margin": 0.7, "all methods": {"on_each_member's_sign": {"agree": 3, "disagree": 0}, "on_each_pair's_order": {"agree": 3, "disagree": 0}}, "DD-r²SCAN against HSE06": {"on_each_member's_sign": {"agree": 3, "disagree": 0}, "on_each_pair's_order": {"agree": 3, "disagree": 0}, "mean_difference": 4.17, "mean_absolute_difference_as_percent_of_the_mean_size": 43.1, "mean_absolute_difference_in_changes_between_members_as_percent_of_their_mean_size": 32.6}, "r²SCAN against HSE06": {"on_each_member's_sign": {"agree": 3, "disagree": 0}, "on_each_pair's_order": {"agree": 3, "disagree": 0}, "mean_difference": 4.1, "mean_absolute_difference_as_percent_of_the_mean_size": 42.4, "mean_absolute_difference_in_changes_between_members_as_percent_of_their_mean_size": 32.6}}}]}